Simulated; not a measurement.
{"series": "The ideal strength of fcc crystals in compression along [1 1 1]", "what_changes": "the crystal", "about": "These values are gathered from the members' own records, and the series may have further members that aren't given here. A pair of members is compared in the methods that have both. The methods disagree on it if two put it in opposite orders, each by more than any stated margin, and it's otherwise too close to tell if one is within that margin. Signs are counted likewise. A percentage is null where the mean size is within the margin. Agreement between methods doesn't show that they're right.", "quantities": [{"quantity": "the peak stress, in GPa", "methods_and_checks": ["The ideal strength is the first peak of the true stress against the engineering strain, along a path that keeps the cell's periodicity and the symmetry that the load leaves. It is an upper bound for a crystal with no defects, and real ones usually fail far below it. Each functional followed its own path in VASP 6.6.1 (a patched build). Values of this sort haven't been checked against measurements."], "members": [{"member": "fcc Al", "note": "In r²SCAN the path becomes unstable at about 13.6% strain and 19.1 GPa, which is 98% of its highest stress, by a soft phonon at q = (0.5, 0.5, -0.5). Beyond that the crystal would leave this path. It may fail there, or turn into a less symmetric form that carries more, which wasn't followed.", "r2SCAN": 19.5, "PBEsol": 14.8, "RPBE": 12.8}, {"member": "fcc Cu", "note": "In r²SCAN the path becomes unstable at about 12.3% strain and 27.3 GPa, which is 91% of its highest stress, by a long elastic wave that runs along about (0, 0.8, 0.5) in x, y and z and moves the atoms along (1, 0, 0). Beyond that the crystal would leave this path. It may fail there, or turn into a less symmetric form that carries more, which wasn't followed.", "r2SCAN": 30.0, "PBEsol": 31.0, "RPBE": 24.1}, {"member": "fcc Ru", "note": "In r²SCAN the path becomes unstable at about 5.2% strain and 37.5 GPa, which is 38% of its highest stress, by a soft phonon at q = (1, 0, 0). Beyond that the crystal would leave this path. It may fail there, or turn into a less symmetric form that carries more, which wasn't followed.", "r2SCAN": 97.7, "PBEsol": 100.9, "RPBE": 88.1}, {"member": "fcc Rh", "note": "In r²SCAN the path becomes unstable at about 10.7% strain and 62.1 GPa, which is 82% of its highest stress, by a soft phonon at q = (0.5, 0.5, -0.5). Beyond that the crystal would leave this path. It may fail there, or turn into a less symmetric form that carries more, which wasn't followed. At the highest stress, r²SCAN has a state with moments of up to 0.47 μB that is 4.6 meV an atom lower. On the same structure its stress is about 70.0 GPa, against 76.1 without spin.", "r2SCAN": 76.1, "PBEsol": 81.9, "RPBE": 68.2}, {"member": "fcc Ir", "note": "In r²SCAN the path becomes unstable at about 9.6% strain and 79.6 GPa, which is 75% of its highest stress, by a soft phonon at q = (1, 0, 0). Beyond that the crystal would leave this path. It may fail there, or turn into a less symmetric form that carries more, which wasn't followed.", "r2SCAN": 105.5, "PBEsol": 107.5, "RPBE": 94.1}], "agreement": {"margin": 0.2, "all methods": {"on_each_member's_sign": {"agree": 5, "disagree": 0}, "on_each_pair's_order": {"agree": 10, "disagree": 0}}, "PBEsol against r2SCAN": {"on_each_member's_sign": {"agree": 5, "disagree": 0}, "on_each_pair's_order": {"agree": 10, "disagree": 0}, "mean_difference": 1.46, "mean_absolute_difference_as_percent_of_the_mean_size": 5.1, "mean_absolute_difference_in_changes_between_members_as_percent_of_their_mean_size": 9.7}, "RPBE against r2SCAN": {"on_each_member's_sign": {"agree": 5, "disagree": 0}, "on_each_pair's_order": {"agree": 10, "disagree": 0}, "mean_difference": -8.3, "mean_absolute_difference_as_percent_of_the_mean_size": 12.6, "mean_absolute_difference_in_changes_between_members_as_percent_of_their_mean_size": 5.8}}}, {"quantity": "the strain at the peak, in per cent", "methods_and_checks": ["The ideal strength is the first peak of the true stress against the engineering strain, along a path that keeps the cell's periodicity and the symmetry that the load leaves. It is an upper bound for a crystal with no defects, and real ones usually fail far below it. Each functional followed its own path in VASP 6.6.1 (a patched build). Values of this sort haven't been checked against measurements."], "members": [{"member": "fcc Al", "note": "In r²SCAN the path becomes unstable at about 13.6% strain and 19.1 GPa, which is 98% of its highest stress, by a soft phonon at q = (0.5, 0.5, -0.5). Beyond that the crystal would leave this path. It may fail there, or turn into a less symmetric form that carries more, which wasn't followed.", "r2SCAN": 14.0, "PBEsol": 14.0, "RPBE": 14.0}, {"member": "fcc Cu", "note": "In r²SCAN the path becomes unstable at about 12.3% strain and 27.3 GPa, which is 91% of its highest stress, by a long elastic wave that runs along about (0, 0.8, 0.5) in x, y and z and moves the atoms along (1, 0, 0). Beyond that the crystal would leave this path. It may fail there, or turn into a less symmetric form that carries more, which wasn't followed.", "r2SCAN": 16.0, "PBEsol": 16.0, "RPBE": 16.0}, {"member": "fcc Ru", "note": "In r²SCAN the path becomes unstable at about 5.2% strain and 37.5 GPa, which is 38% of its highest stress, by a soft phonon at q = (1, 0, 0). Beyond that the crystal would leave this path. It may fail there, or turn into a less symmetric form that carries more, which wasn't followed.", "r2SCAN": 14.0, "PBEsol": 14.6, "RPBE": 14.0}, {"member": "fcc Rh", "note": "In r²SCAN the path becomes unstable at about 10.7% strain and 62.1 GPa, which is 82% of its highest stress, by a soft phonon at q = (0.5, 0.5, -0.5). Beyond that the crystal would leave this path. It may fail there, or turn into a less symmetric form that carries more, which wasn't followed. At the highest stress, r²SCAN has a state with moments of up to 0.47 μB that is 4.6 meV an atom lower. On the same structure its stress is about 70.0 GPa, against 76.1 without spin.", "r2SCAN": 15.0, "PBEsol": 15.1, "RPBE": 15.0}, {"member": "fcc Ir", "note": "In r²SCAN the path becomes unstable at about 9.6% strain and 79.6 GPa, which is 75% of its highest stress, by a soft phonon at q = (1, 0, 0). Beyond that the crystal would leave this path. It may fail there, or turn into a less symmetric form that carries more, which wasn't followed.", "r2SCAN": 14.5, "PBEsol": 14.6, "RPBE": 14.6}], "agreement": {"margin": 2.0, "all methods": {"on_each_member's_sign": {"agree": 5, "disagree": 0}, "on_each_pair's_order": {"agree": 0, "disagree": 0, "too_close_to_tell": 10}}, "PBEsol against r2SCAN": {"on_each_member's_sign": {"agree": 5, "disagree": 0}, "on_each_pair's_order": {"agree": 0, "disagree": 0, "too_close_to_tell": 10}, "mean_difference": 0.16, "mean_absolute_difference_as_percent_of_the_mean_size": 1.1, "mean_absolute_difference_in_changes_between_members_as_percent_of_their_mean_size": null}, "RPBE against r2SCAN": {"on_each_member's_sign": {"agree": 5, "disagree": 0}, "on_each_pair's_order": {"agree": 0, "disagree": 0, "too_close_to_tell": 10}, "mean_difference": 0.02, "mean_absolute_difference_as_percent_of_the_mean_size": 0.1, "mean_absolute_difference_in_changes_between_members_as_percent_of_their_mean_size": null}}}]}